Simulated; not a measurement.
{"formula": "Na6Sr3P4S16", "space_group": "R3m", "property": "band gap", "method": {"name": "HSE06, without phonons or spin–orbit coupling, but for the values that name the coupling", "program": "dft", "known_error": "In our tests on 150 semiconductors to which it gave 1 to 4 eV, HSE06 missed the measured gap by 0.3 eV on average, and was up to about 1 eV too narrow in ionic ones."}, "notes": ["Coordinates of k are in the reciprocal axes of the conventional cell."], "structure": {"cell": {"a": 19.463, "c": 6.143}, "sites": [["Na", "18c", 0.0239, 0.2409, 0], ["Sr", "9b", 0.2476, 0.7524, 0.1174], ["P", "3a", 0, 0, 0.8575], ["P", "9b", 0.1597, 0.8403, 0.4441], ["S", "3a", 0, 0, 0.5204], ["S", "9b", 0.0999, 0.9001, 0.3747], ["S", "9b", 0.1711, 0.8289, 0.7738], ["S", "9b", 0.2748, 0.7252, 0.6159], ["S", "18c", 0.0971, 0.3669, 0.3049]], "relaxed_in": "r²SCAN", "starting_structure": "a guess, made by putting other elements into another crystal's structure, and relaxing or resizing it with learned potentials"}, "values": {"band_gap_eV": 3.47, "gap_type": "direct", "valence_top_at": "zone-boundary point k = (0, 1, 0.5)", "conduction_bottom_at": "zone-boundary point k = (0, 1, 0.5)", "least_direct_gap_eV": 3.47, "band_gap_with_spin_orbit_eV": 3.47}, "ground_state": {"method": "r²SCAN", "program": "dft", "energy_above_hull_meV_per_atom": 3, "band_gap_eV": 2.76, "magnetic_order": "none"}, "notes_on_the_results": {"notes": ["Spin–orbit coupling doesn't change the gap in r²SCAN on this structure, and so is taken not to change HSE06's."]}, "run_times": {"this_property": ["HSE06 single point with band energies (29 atoms, 16 k-points, bands at 1 k-point): 80 s on 32 vCPUs (Intel Xeon).", "r²SCAN+SOC single point with band energies (29 atoms, 16 k-points, with a search for the band edges over many further k-points): 56 s on 16 vCPUs (AMD EPYC).", "Together these used 58 vCPU-minutes.", "Of these, the runs added for a study of the band edges with spin–orbit coupling (methods run: r²SCAN+SOC) used 15 vCPU-minutes.", "A calculation may also rest on runs that weren't added for it."]}}